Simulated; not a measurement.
{"formula": "PaSc3Tc3", "space_group": "R3m", "property": "orbital make-up of the electronic states", "method": {"name": "r²SCAN, with Löwdin's projections of the states", "program": "our DFT code", "known_error": "In our tests on 61 crystals, our DFT code and VASP agreed within 0.05 eV on a centre and 1 point on a share nine times in ten, but another choice of orbitals often changes a share by 10 to 60% of itself, and typically moves a centre by 0.1 eV, or by 0.3 for an early metal's d and 0.7 for a metal's p."}, "notes": ["Our DFT code projects the states on free atoms' orbitals, made orthogonal by Löwdin's method, and our own script averages over energy, so counts and shares are approximate.", "A shell's centre is the mean energy of the middle 80% of its filled states, over all its element's atoms, and its marks are the means around their 10% and 90% points. Its count includes its share of the bonds, so a formally empty shell has one too.", "Energies are from the Fermi level, and states are counted down to −12 eV, or −17 for Pa 6d and Sc 3d. A shell may have gaps between its marks, so its centre is a mean and needn't be a level. Weight in a distant band can pull a mark far out, and the centre too.", "In reality the 5f states of Pa are much changed by spin–orbit coupling and by correlation, which are left out, so their figures are only a rough guide.", "Densities of states are of both spins, and are converged to about 5%, except beside narrow peaks and in dips. Those at the Fermi level are averaged over about 0.1 eV, so beside a steep edge they take in its tail.", "The rest of the states lies in shells that aren't named, such as most elements' outer s, or in no orbital, as between the atoms. Most metals' empty p shells aren't projected on, so their neighbours' counts and shares take in part of that weight.", "The d shells of Pa and Sc are wide enough to take in part of the neighbours' states, so their weight in the filled states and at the Fermi level can be too high.", "The remaining notes are on the crystal's structure and ground state.", "Few compounds of Pa have been made, so a missing competing phase is likelier than usual.", "DFT can miss strong correlation in the 5f bands of protactinium, so the real states at the Fermi level may be quite different."], "structure": {"cell": {"a": 9.084, "c": 5.642}, "sites": [["Pa", "3a", 0, 0, 0], ["Sc", "9b", 0.138, 0.862, 0.4689], ["Tc", "9b", 0.1548, 0.8452, 0.9542]], "relaxed_in": "r²SCAN", "starting_structure": "a guess, made by putting other elements into another crystal's structure, and relaxing or resizing it with learned potentials"}, "values": {"filled_shells": {"Pa 6d": {"electrons_per_atom": 3.5, "centre_eV": -2.61, "lower_mark_eV": -3.6, "upper_mark_eV": -0.8}, "Pa 5f": {"electrons_per_atom": 1.9, "centre_eV": -1.47, "lower_mark_eV": -2.6, "upper_mark_eV": -0.3}, "Sc 3d": {"electrons_per_atom": 1.7, "centre_eV": -1.68, "lower_mark_eV": -3.1, "upper_mark_eV": -0.3}, "Tc 4d": {"electrons_per_atom": 6.3, "centre_eV": -1.91, "lower_mark_eV": -3.3, "upper_mark_eV": -0.6}}, "states_at_the_fermi_level_per_eV_per_atom": 0.87, "mean_states_per_eV_per_atom_in_ranges_from_the_fermi_level": {"−1.5 to 0 eV": 1.12, "−0.3 to 0 eV": 0.92, "0 to 0.3 eV": 0.66, "0 to 1.5 eV": 0.71}, "shares_at_the_fermi_level_percent": {"Tc 4d": 35, "Sc 3d": 27, "Pa 5f": 10, "Pa 6d": 9, "the rest": 18}, "states_at_the_fermi_level_per_eV_per_atom_of_its_element": {"Pa 6d": 0.54, "Pa 5f": 0.62, "Sc 3d": 0.56, "Tc 4d": 0.71}}, "ground_state": {"method": "r²SCAN", "program": "our DFT code", "energy_above_hull_meV_per_atom": 0, "magnetic_order": "none"}, "notes_on_the_results": {"notes": ["Within 1.5 eV of the Fermi level the density of states, per eV and atom and averaged over about 0.1 eV, is highest (1.89) at the upper end of that range. Within 1.5 eV of the Fermi level it is lowest (0.19) at +0.70 eV."]}, "run_times": {"this_property": ["Our DFT code, r²SCAN single point with density of states (7 atoms, 8×8×8 k-mesh, 14×14×14 k-mesh for the density of states): 35 s on 16 vCPUs (Intel Xeon)."]}}